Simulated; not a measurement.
{"series": "Adsorption of the compounds MCl4 on α-cristobalite SiO₂(101) with 4.9 Si–H per nm², beyond DFT", "what_changes": "the central atom M", "about": "These values are gathered from the members' own records, and the series may have further members that aren't given here. A pair of members is compared in the methods that have both. The methods disagree on it if two put it in opposite orders, each by more than any stated margin, and it's otherwise too close to tell if one is within that margin. Signs are counted likewise. A percentage is null where the mean size is within the margin. Agreement between methods doesn't show that they're right.", "quantities": [{"quantity": "adsorption energy, in eV", "methods_and_checks": ["Plane-wave PAW DFT, with one adsorbate in a periodic slab's cell. A learned potential proposed the poses, r²SCAN+rVV10 relaxed the best, and the other functionals took its lowest structure, which they relaxed again on metals and left as it was elsewhere, so another form may be lower in them. Each value is for the lowest structure found in which the adsorbate stays whole, counted from the clean slab and the free adsorbate, and is negative for binding. A member that reacted in every start, or in effect in its lowest structure, is missing. Reactions weren't searched for and no barrier was calculated, so a member with no remark on a lower product may be only metastable too. Members can also differ in their cell, as each one's coverage shows, and unlike surfaces in their slab's thickness and in how fully they're ended. The methods beyond DFT are single points on r²SCAN+rVV10's structures. The RPA takes the whole slab and PBEsol's orbitals, and rSE adds renormalised single excitations. A CCSD(T)-corrected value is RPA+rSE's on the slab, or failing that r²SCAN+rVV10's, plus CCSD(T)'s difference from it on a capped cluster."], "members": [{"member": "SiCl4", "note": "0.6 per nm²; no bond to the surface; in r²SCAN+rVV10 its class is unchecked against measurements; in CCSD(T) its class is unchecked against measurements", "CCSD(T)-corrected": -0.3, "RPA+rSE": -0.31, "RPA": -0.24, "r²SCAN+rVV10": -0.32, "rev-vdW-DF2": -0.28, "RPBE-D3": -0.32, "HSE06-D3": -0.43, "ωB97M-V": -0.37}, {"member": "HfCl4", "note": "0.6 per nm²; no bond to the surface; in r²SCAN+rVV10 its class is unchecked against measurements; in CCSD(T) its class is unchecked against measurements", "CCSD(T)-corrected": -0.37, "RPA+rSE": -0.38, "RPA": -0.29, "r²SCAN+rVV10": -0.39, "rev-vdW-DF2": -0.33, "RPBE-D3": -0.42, "HSE06-D3": -0.55, "ωB97M-V": -0.45}], "agreement": {"margin": 0.05, "all methods": {"on_each_member's_sign": {"agree": 2, "disagree": 0}, "on_each_pair's_order": {"agree": 0, "disagree": 0, "too_close_to_tell": 1}}, "RPA+rSE against CCSD(T)-corrected": {"on_each_member's_sign": {"agree": 2, "disagree": 0}, "on_each_pair's_order": {"agree": 1, "disagree": 0}, "mean_difference": -0.01, "mean_absolute_difference_as_percent_of_the_mean_size": 3.0, "mean_absolute_difference_in_changes_between_members_as_percent_of_their_mean_size": 0.0}, "RPA against CCSD(T)-corrected": {"on_each_member's_sign": {"agree": 2, "disagree": 0}, "on_each_pair's_order": {"agree": 0, "disagree": 0, "too_close_to_tell": 1}, "mean_difference": 0.07, "mean_absolute_difference_as_percent_of_the_mean_size": 20.9, "mean_absolute_difference_in_changes_between_members_as_percent_of_their_mean_size": 28.6}, "r²SCAN+rVV10 against CCSD(T)-corrected": {"on_each_member's_sign": {"agree": 2, "disagree": 0}, "on_each_pair's_order": {"agree": 1, "disagree": 0}, "mean_difference": -0.02, "mean_absolute_difference_as_percent_of_the_mean_size": 6.0, "mean_absolute_difference_in_changes_between_members_as_percent_of_their_mean_size": 0.0}, "rev-vdW-DF2 against CCSD(T)-corrected": {"on_each_member's_sign": {"agree": 2, "disagree": 0}, "on_each_pair's_order": {"agree": 0, "disagree": 0, "too_close_to_tell": 1}, "mean_difference": 0.03, "mean_absolute_difference_as_percent_of_the_mean_size": 9.0, "mean_absolute_difference_in_changes_between_members_as_percent_of_their_mean_size": 28.6}, "RPBE-D3 against CCSD(T)-corrected": {"on_each_member's_sign": {"agree": 2, "disagree": 0}, "on_each_pair's_order": {"agree": 1, "disagree": 0}, "mean_difference": -0.035, "mean_absolute_difference_as_percent_of_the_mean_size": 10.4, "mean_absolute_difference_in_changes_between_members_as_percent_of_their_mean_size": 42.9}, "HSE06-D3 against CCSD(T)-corrected": {"on_each_member's_sign": {"agree": 2, "disagree": 0}, "on_each_pair's_order": {"agree": 1, "disagree": 0}, "mean_difference": -0.155, "mean_absolute_difference_as_percent_of_the_mean_size": 46.3, "mean_absolute_difference_in_changes_between_members_as_percent_of_their_mean_size": 71.4}, "ωB97M-V against CCSD(T)-corrected": {"on_each_member's_sign": {"agree": 2, "disagree": 0}, "on_each_pair's_order": {"agree": 1, "disagree": 0}, "mean_difference": -0.075, "mean_absolute_difference_as_percent_of_the_mean_size": 22.4, "mean_absolute_difference_in_changes_between_members_as_percent_of_their_mean_size": 14.3}}}]}